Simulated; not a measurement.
{"formula": "Sc6Ni13Ga4", "space_group": "Im-3m", "property": "plasma frequency and Fermi velocity", "method": {"name": "r²SCAN", "program": "The DFT code and BoltzTraP2 26.3.1", "known_error": "In our tests on 28 metals, its plasma frequencies missed the measured ones by 13% in the median and were mostly too high, most of all in the magnets Fe and FeSn, at 1.7 and 2.6 times the measured."}, "notes": ["BoltzTraP2 interpolated the bands from 444 irreducible k-points. The sums over the Fermi surface are at 300 K, without spin–orbit coupling. The plasma frequency is Drude's, unscreened. All electrons are taken to have one mean free path λ, which isn't calculated. Correlations that make electrons heavier are left out."], "values": {"plasma_frequency_eV": 2.79, "rms_fermi_velocity_1e5_m_per_s": 3.06, "resistivity_times_mean_free_path_1e-16_ohm_m2": 20.8}, "structure": {"cell": {"a": 8.597}, "sites": [["Sc", "12e", 0.2958, 0, 0], ["Ni", "2a", 0, 0, 0], ["Ni", "24h", 0, 0.3394, 0.3394], ["Ga", "8c", 0.25, 0.25, 0.25]], "relaxed_in": "r²SCAN", "starting_structure": "a guess, made by putting other elements into another crystal's structure, and relaxing or resizing it with learned potentials"}, "ground_state": {"method": "r²SCAN", "program": "dft", "energy_above_hull_meV_per_atom": 0, "magnetic_order": "none"}, "notes_on_the_results": {"notes": ["On their own k-mesh, these sums have 0.44 states per eV and atom at the Fermi level."]}, "run_times": {"this_property": ["r²SCAN single point with band energies, 9 runs (23 atoms, 6×6×6 k-mesh): from 11 s (bands at 20 k-points) to 2.1 min (bands at 320 k-points) on 16 vCPUs, summing to 9.1 min.", "BoltzTraP2, band interpolation and Boltzmann transport, 5 runs (23 atoms, 13 bands): from 5 s (20 irreducible k-points) to 12 s (444 irreducible k-points) on 4 vCPUs (AMD EPYC), summing to 33 s.", "Together these used 2.5 vCPU-hours."]}}